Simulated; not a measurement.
{"material": "P2₁3 RuSi(100) on R-3c ZnCO₃(10-14)", "family": "junctions of semiconductors and insulators", "design": {"substrate": "ZnCO3", "film": "RuSi", "fit": 1}, "method": "One abrupt interface between two stoichiometric slabs in vacuum, at 0 K, with the film strained to the substrate. Indices are on the axes of each space group's standard setting. Each crystal was relaxed beforehand in r²SCAN+rVV10 in VASP. The learned potential PET-MAD ranked its faces and endings, and with D3 chose the arrangement, and but for magnetic metals and some other magnets set the film's thinning and inner displacements and each slab's far face, which DFT holds as they are. r²SCAN+rVV10 in our DFT code (PAW, 480 eV, dipole correction) relaxed up to 6 Å on each side of the interface, and the same atoms of each slab alone, for up to three pairs of endings. The values are those of the pair with the highest work of separation less the cost of its two cuts, which is the potential's less what the bare slabs gain in DFT. Band edges are those of the unstrained bulk crystals in HSE06, plus any spin–orbit shift from r²SCAN in VASP, lined up by the atoms' potentials in each slab's middle, and followed to the interface along any field there.", "check_against_measurements": {"summary": "The valence offsets were compared with published measurements on 103 pairs, whatever face was measured, and the conduction offsets on 40, many of them derived from measured gaps. They were 0.91 and 0.93 eV off (root mean square). Half of the valence offsets were within 0.38 eV, but 19 missed by over 1 eV, and the worst by 3.9 eV. Sorted afterwards, those with a face that is said to be made neutral by a partly filled plane, or with a warning of a field, did no better than predicting no change, and those with a gap of over 6 eV were about 1.2 eV off. The work and the dipole are unchecked. About a fifth of the library was added after this comparison: most of its magnets, ordered alloys and semimetals, every crystal of over 24 atoms, and those with Pr, Nd or a noble gas.", "properties": {"valence offset": {"bar": "missed, with a mean error in a change of 0.92 eV, against a bar of 0.35 and 1.76 for predicting no change", "least_change_taken_as_resolved": "0.95 eV"}, "conduction offset": {"bar": "missed, with a mean error in a change of 0.70 eV, against a bar of 0.35 and 1.42 for predicting no change", "least_change_taken_as_resolved": "0.95 eV"}}}, "known_limit": "Our DFT code often warns that a k-mesh, which is shifted off Γ, lacks the crystal's symmetry. For 107 bulk crystals with that warning, the HSE06 gaps were within 0.1 eV of VASP's. Its effect on the slabs is untested.", "warnings": ["Nothing tests how far the two crystals would react in time, or whether this interface could be grown. Other faces, endings or oxygen contents can give very different values."], "caution": "Some of these results are doubtful; see the notes after them.", "substrate": {"formula": "ZnCO3", "space_group": "R-3c", "lattice_lengths_A": [4.647, 4.647, 14.826], "face": "(10-14)", "cells_in_the_ending": 1, "outer_planes_before_relaxing": "O₂, Zn₂C₂O₂ at 0.8 Å, O₂ at 1.5 Å, O₂ at 2.7 Å", "on_the_relaxed_bare_face": "each element's outermost atom lies at a depth of 0.0 Å for O, 0.7 Å for C and 0.8 Å for Zn", "hse06_gap_eV": 5.84, "r2scan_rvv10_gap_without_spin_orbit_coupling_eV": 4.38, "spin_orbit_coupling_included": true, "bare_ionisation_energy_eV": 8.36, "bare_electron_affinity_eV": 2.52}, "film": {"formula": "RuSi", "space_group": "P2_13", "lattice_lengths_A": [4.701, 4.701, 4.701], "face": "(100)", "cells_in_the_ending": 1, "outer_planes_before_relaxing": "RuSi, RuSi at 1.1 Å, RuSi at 2.4 Å", "on_the_relaxed_bare_face": "each element's outermost atom lies at a depth of 0.0 Å for Ru and 0.0 Å for Si", "note": "The lattice lengths are the unstrained crystal's, and the bare levels the strained film's.", "hse06_gap_eV": 0.7, "r2scan_rvv10_gap_without_spin_orbit_coupling_eV": 0.3, "spin_orbit_coupling_included": true, "bare_ionisation_energy_eV": 5.02, "bare_electron_affinity_eV": 4.33}, "fit": "3 cells of RuSi(100) on 2 of ZnCO₃(10-14), with [010] along [1-210], in 67.8 Å² and 260 atoms; the film is strained by +3.5% and −1.1% in the plane and −1.1% along its normal", "values": {"valence_offset_eV": 3.19, "conduction_offset_eV": -1.95, "work_of_separation_J_per_m2": 0.71, "shortest_distance_across_A": 2.19, "interface_dipole_eV": -0.14, "alignment": "straddling (type I), with the lower conduction edge in RuSi and the higher valence edge in RuSi"}, "standard_errors": {}, "definitions": {"valence_offset_eV": "The film's valence edge less the substrate's.", "conduction_offset_eV": "The film's conduction edge less the substrate's.", "work_of_separation_J_per_m2": "The energy to part the interface into two relaxed slabs, with the film still strained.", "shortest_distance_across_A": "The shortest distance between an atom of the substrate and one of the film.", "interface_dipole_eV": "How far joining raises the film's levels against the substrate's, from where a common vacuum level puts them."}, "search": ["the learned potential PET-MAD, with D3's dispersion, relaxed 32 placings, and has a work of separation of 0.83 J/m² for this one", "ZnCO₃ ends, before relaxing and in one cell of its face, in O₂, Zn₂C₂O₂ at 0.8 Å, O₂ at 1.5 Å, O₂ at 2.7 Å", "RuSi ends, before relaxing and in one cell of its face, in RuSi, RuSi at 1.1 Å, RuSi at 2.4 Å", "RuSi is chiral, and the search may have laid it in either hand"], "other_endings": [], "bonding": "shortest distance across 2.19 Å (Ru–O, the film's atom first); contacts within 1.17 times their covalent radii and 0.7 Å of both atoms' shortest: Ru–O 4.4 per nm² at 2.19–2.35 Å, Si–Zn 1.5 per nm² at 2.62 Å", "structure": {"cell_A": [[4.647, 0.0, 0.0], [0.0, 14.59, 0.0], [0.0, 0.0, 56.0]], "symbols": "O O Zn Zn C C O O O O O O Zn Zn C C O O O O O O Zn Zn C C O O O O O O Zn Zn C C O O O O O O Zn Zn C C O O O O O O Zn Zn C C O O O O O O Zn Zn C C O O O O O O Zn Zn C C O O O O O O Zn Zn C C O O O O O O Zn Zn C C O O O O O O Zn Zn C C O O O O O O Zn Zn C C O O O O O O Zn Zn C C O O O O O O Zn Zn C C O O O O Ru Si Si Ru Ru Si Si Ru Ru Si Si Ru Ru Si Si Ru Ru Si Si Ru Ru Si Si Ru Ru Si Si Ru Ru Si Si Ru Ru Si Si Ru Ru Si Si Ru Ru Si Si Ru Ru Si Si Ru Ru Si Si Ru Ru Si Si Ru Ru Si Si Ru Ru Si Si Ru Ru Si Si Ru Ru Si Si Ru Ru Si Si Ru Ru Si Si Ru Ru Si Si Ru Ru Si Si Ru Ru Si Si Ru Ru Si Si Ru Ru Si Si Ru Ru Si Si Ru Ru Si Si Ru Ru Si Si Ru Ru Si Si Ru Ru Si Si Ru", "substrate_atoms": 140, "positions_from_the_learned_potential_A": [[1.59, 5.05, 7.2], [3.05, 1.4, 7.2], [4.6, 0.44, 8.04], [0.04, 4.08, 8.04], [2.39, 2.23, 7.87], [2.26, 5.88, 7.87], [1.09, 2.25, 7.82], [3.56, 5.9, 7.82], [2.99, 3.12, 8.63], [1.66, 6.77, 8.63], [3.98, 0.77, 9.96], [0.66, 4.42, 9.96], [2.34, 3.42, 10.64], [2.3, 7.07, 10.64], [0.01, 5.25, 10.68], [4.64, 1.61, 10.68], [3.37, 5.26, 10.65], [1.27, 1.61, 10.65], [0.64, 6.08, 11.43], [4.0, 2.44, 11.43], [1.68, 3.75, 12.64], [2.97, 0.1, 12.64], [4.65, 6.4, 13.4], [4.65, 2.75, 13.4], [2.32, 0.92, 13.4], [2.32, 4.57, 13.4], [1.03, 0.92, 13.4], [3.61, 4.57, 13.4], [2.97, 1.75, 14.16], [1.68, 5.39, 14.16], [4.0, 6.71, 15.37], [0.64, 3.06, 15.37], [2.32, 2.06, 16.13], [2.32, 5.71, 16.13], [4.65, 3.89, 16.13], [4.65, 0.24, 16.13], [3.36, 3.89, 16.13], [1.29, 0.24, 16.13], [0.64, 4.71, 16.88], [4.0, 1.06, 16.88], [1.68, 2.38, 18.1], [2.97, 6.02, 18.1], [4.65, 5.02, 18.85], [4.65, 1.37, 18.85], [2.32, 6.85, 18.85], [2.32, 3.2, 18.85], [1.03, 6.85, 18.85], [3.61, 3.2, 18.85], [2.97, 0.37, 19.61], [1.68, 4.02, 19.61], [4.02, 5.29, 20.84], [0.63, 1.67, 20.9], [2.33, 0.71, 21.56], [2.33, 4.34, 21.55], [0.01, 2.49, 21.65], [0.0, 6.14, 21.56], [3.37, 2.49, 21.71], [1.29, 6.15, 21.6], [0.67, 3.33, 22.38], [3.99, 7.0, 22.26], [1.63, 1.07, 23.88], [2.99, 4.66, 23.64], [0.03, 3.75, 24.26], [4.56, 0.08, 24.39], [2.4, 5.59, 24.32], [2.26, 1.94, 24.58], [1.1, 5.58, 24.37], [3.55, 1.91, 24.65], [3.05, 6.48, 24.93], [1.61, 2.87, 25.21], [1.59, 12.34, 7.2], [3.05, 8.69, 7.2], [4.6, 7.73, 8.04], [0.04, 11.38, 8.04], [2.39, 9.53, 7.87], [2.26, 13.18, 7.87], [1.09, 9.54, 7.82], [3.56, 13.19, 7.82], [2.99, 10.41, 8.63], [1.66, 14.06, 8.63], [3.98, 8.07, 9.96], [0.66, 11.71, 9.96], [2.34, 10.71, 10.64], [2.3, 14.36, 10.64], [0.01, 12.55, 10.68], [4.64, 8.9, 10.68], [3.37, 12.55, 10.65], [1.27, 8.9, 10.65], [0.64, 13.38, 11.43], [4.0, 9.73, 11.43], [1.68, 11.05, 12.64], [2.97, 7.4, 12.64], [4.65, 13.69, 13.4], [4.65, 10.04, 13.4], [2.32, 8.22, 13.4], [2.32, 11.87, 13.4], [1.03, 8.22, 13.4], [3.61, 11.87, 13.4], [2.97, 9.04, 14.16], [1.68, 12.69, 14.16], [4.0, 14.01, 15.37], [0.64, 10.36, 15.37], [2.32, 9.36, 16.13], [2.32, 13.0, 16.13], [4.65, 11.18, 16.13], [4.65, 7.53, 16.13], [3.36, 11.18, 16.13], [1.29, 7.53, 16.13], [0.64, 12.0, 16.88], [4.0, 8.35, 16.88], [1.68, 9.67, 18.1], [2.97, 13.32, 18.1], [4.65, 12.32, 18.85], [4.65, 8.67, 18.85], [2.32, 14.14, 18.85], [2.32, 10.49, 18.85], [1.03, 14.14, 18.85], [3.61, 10.49, 18.85], [2.97, 7.67, 19.61], [1.68, 11.31, 19.61], [4.01, 12.69, 20.91], [0.63, 9.0, 20.82], [2.32, 8.0, 21.5], [2.31, 11.68, 21.53], [4.64, 9.83, 21.56], [4.63, 13.5, 21.68], [3.36, 9.84, 21.59], [1.27, 13.51, 21.71], [0.66, 10.65, 22.31], [3.96, 14.3, 22.45], [1.7, 8.31, 23.51], [2.86, 11.9, 23.62], [4.62, 10.95, 24.17], [0.02, 7.33, 24.14], [2.23, 12.7, 24.4], [2.31, 9.11, 24.3], [0.93, 12.7, 24.44], [3.6, 9.17, 24.31], [2.87, 13.5, 25.17], [1.63, 9.86, 25.09], [2.89, 11.37, 48.8], [0.62, 12.18, 48.77], [2.83, 13.76, 48.12], [0.58, 9.78, 47.92], [4.25, 12.31, 46.62], [1.97, 11.31, 46.61], [4.33, 9.69, 45.73], [1.88, 13.56, 45.57], [2.93, 11.12, 44.41], [0.51, 12.1, 44.26], [2.82, 13.75, 43.41], [0.63, 9.88, 43.26], [4.19, 12.31, 42.09], [1.99, 11.32, 41.94], [4.32, 9.68, 41.08], [1.87, 13.56, 40.94], [2.95, 11.12, 39.76], [0.5, 12.12, 39.62], [2.82, 13.75, 38.76], [0.63, 9.88, 38.61], [4.19, 12.31, 37.44], [1.99, 11.32, 37.29], [4.32, 9.68, 36.43], [1.87, 13.56, 36.28], [2.95, 11.12, 35.11], [0.5, 12.12, 34.97], [2.82, 13.75, 34.11], [0.63, 9.88, 33.96], [4.19, 12.31, 32.79], [1.99, 11.32, 32.64], [4.3, 9.67, 31.79], [1.9, 13.55, 31.64], [2.93, 11.14, 30.47], [0.48, 12.14, 30.34], [2.84, 13.77, 29.41], [0.55, 9.89, 29.47], [4.27, 12.25, 28.14], [2.0, 11.4, 27.99], [4.11, 9.83, 27.37], [2.0, 13.9, 27.15], [2.89, 1.64, 48.8], [0.62, 2.45, 48.77], [2.83, 4.03, 48.12], [0.58, 0.06, 47.92], [4.25, 2.59, 46.62], [1.97, 1.58, 46.61], [4.33, 14.56, 45.73], [1.88, 3.84, 45.57], [2.93, 1.39, 44.41], [0.51, 2.37, 44.26], [2.82, 4.02, 43.41], [0.63, 0.15, 43.26], [4.19, 2.58, 42.09], [1.99, 1.59, 41.94], [4.32, 14.55, 41.08], [1.87, 3.83, 40.94], [2.95, 1.39, 39.76], [0.5, 2.39, 39.62], [2.82, 4.02, 38.76], [0.63, 0.15, 38.61], [4.19, 2.58, 37.44], [1.99, 1.59, 37.29], [4.32, 14.55, 36.43], [1.87, 3.83, 36.28], [2.95, 1.39, 35.11], [0.5, 2.39, 34.97], [2.82, 4.02, 34.11], [0.63, 0.15, 33.96], [4.19, 2.58, 32.79], [1.99, 1.59, 32.64], [4.32, 14.53, 31.8], [1.89, 3.83, 31.62], [2.95, 1.4, 30.49], [0.49, 2.4, 30.36], [2.79, 4.04, 29.39], [0.61, 0.16, 29.46], [4.26, 2.51, 28.18], [2.02, 1.61, 28.0], [4.3, 0.14, 27.31], [1.85, 3.99, 27.17], [2.89, 6.5, 48.8], [0.62, 7.31, 48.77], [2.83, 8.9, 48.12], [0.58, 4.92, 47.92], [4.25, 7.45, 46.62], [1.97, 6.45, 46.61], [4.33, 4.83, 45.73], [1.88, 8.7, 45.57], [2.93, 6.25, 44.41], [0.51, 7.24, 44.26], [2.82, 8.88, 43.41], [0.63, 5.02, 43.26], [4.19, 7.45, 42.09], [1.99, 6.45, 41.94], [4.32, 4.82, 41.08], [1.87, 8.69, 40.94], [2.95, 6.25, 39.76], [0.5, 7.25, 39.62], [2.82, 8.88, 38.76], [0.63, 5.02, 38.61], [4.19, 7.45, 37.44], [1.99, 6.45, 37.29], [4.32, 4.82, 36.43], [1.87, 8.69, 36.28], [2.95, 6.25, 35.11], [0.5, 7.25, 34.97], [2.82, 8.88, 34.11], [0.63, 5.02, 33.96], [4.19, 7.45, 32.79], [1.99, 6.45, 32.64], [4.31, 4.81, 31.78], [1.88, 8.68, 31.64], [2.94, 6.27, 30.46], [0.47, 7.29, 30.31], [2.79, 8.87, 29.41], [0.57, 5.05, 29.4], [4.21, 7.37, 28.11], [1.96, 6.48, 27.88], [4.13, 4.9, 27.27], [1.83, 9.09, 27.18]], "relaxed_positions_A": [[1.59, 5.05, 7.2], [3.05, 1.4, 7.2], [4.6, 0.44, 8.04], [0.04, 4.08, 8.04], [2.39, 2.23, 7.87], [2.26, 5.88, 7.87], [1.09, 2.25, 7.82], [3.56, 5.9, 7.82], [2.99, 3.12, 8.63], [1.66, 6.77, 8.63], [3.98, 0.77, 9.96], [0.66, 4.42, 9.96], [2.34, 3.42, 10.64], [2.3, 7.07, 10.64], [0.01, 5.25, 10.68], [4.64, 1.61, 10.68], [3.37, 5.26, 10.65], [1.27, 1.61, 10.65], [0.64, 6.08, 11.43], [4.0, 2.44, 11.43], [1.68, 3.75, 12.64], [2.97, 0.1, 12.64], [4.65, 6.4, 13.4], [4.65, 2.75, 13.4], [2.32, 0.92, 13.4], [2.32, 4.57, 13.4], [1.03, 0.92, 13.4], [3.61, 4.57, 13.4], [2.97, 1.75, 14.16], [1.68, 5.39, 14.16], [4.0, 6.71, 15.37], [0.64, 3.06, 15.37], [2.32, 2.06, 16.13], [2.32, 5.71, 16.13], [4.65, 3.89, 16.13], [4.65, 0.24, 16.13], [3.36, 3.89, 16.13], [1.29, 0.24, 16.13], [0.64, 4.71, 16.88], [4.0, 1.06, 16.88], [1.68, 2.38, 18.1], [2.97, 6.02, 18.1], [4.65, 5.02, 18.85], [4.65, 1.37, 18.85], [2.32, 6.85, 18.85], [2.32, 3.2, 18.85], [1.03, 6.85, 18.85], [3.61, 3.2, 18.85], [2.97, 0.37, 19.61], [1.68, 4.02, 19.61], [4.0, 5.29, 20.8], [0.66, 1.66, 20.88], [2.34, 0.67, 21.71], [2.33, 4.3, 21.59], [0.02, 2.48, 21.62], [0.0, 6.13, 21.52], [3.37, 2.47, 21.65], [1.29, 6.12, 21.55], [0.66, 3.31, 22.35], [4.01, 6.98, 22.23], [1.68, 1.05, 23.79], [3.0, 4.65, 23.57], [0.02, 3.69, 24.3], [4.73, 0.01, 24.71], [2.39, 5.56, 24.26], [2.31, 1.93, 24.49], [1.09, 5.53, 24.3], [3.6, 1.91, 24.53], [3.03, 6.46, 24.88], [1.66, 2.85, 25.12], [1.59, 12.34, 7.2], [3.05, 8.69, 7.2], [4.6, 7.73, 8.04], [0.04, 11.38, 8.04], [2.39, 9.53, 7.87], [2.26, 13.18, 7.87], [1.09, 9.54, 7.82], [3.56, 13.19, 7.82], [2.99, 10.41, 8.63], [1.66, 14.06, 8.63], [3.98, 8.07, 9.96], [0.66, 11.71, 9.96], [2.34, 10.71, 10.64], [2.3, 14.36, 10.64], [0.01, 12.55, 10.68], [4.64, 8.9, 10.68], [3.37, 12.55, 10.65], [1.27, 8.9, 10.65], [0.64, 13.38, 11.43], [4.0, 9.73, 11.43], [1.68, 11.05, 12.64], [2.97, 7.4, 12.64], [4.65, 13.69, 13.4], [4.65, 10.04, 13.4], [2.32, 8.22, 13.4], [2.32, 11.87, 13.4], [1.03, 8.22, 13.4], [3.61, 11.87, 13.4], [2.97, 9.04, 14.16], [1.68, 12.69, 14.16], [4.0, 14.01, 15.37], [0.64, 10.36, 15.37], [2.32, 9.36, 16.13], [2.32, 13.0, 16.13], [4.65, 11.18, 16.13], [4.65, 7.53, 16.13], [3.36, 11.18, 16.13], [1.29, 7.53, 16.13], [0.64, 12.0, 16.88], [4.0, 8.35, 16.88], [1.68, 9.67, 18.1], [2.97, 13.32, 18.1], [4.65, 12.32, 18.85], [4.65, 8.67, 18.85], [2.32, 14.14, 18.85], [2.32, 10.49, 18.85], [1.03, 14.14, 18.85], [3.61, 10.49, 18.85], [2.97, 7.67, 19.61], [1.68, 11.31, 19.61], [4.02, 12.69, 20.89], [0.65, 8.99, 20.77], [2.32, 7.98, 21.51], [2.34, 11.68, 21.55], [4.65, 9.81, 21.52], [4.65, 13.5, 21.67], [3.37, 9.82, 21.53], [1.29, 13.49, 21.66], [0.66, 10.62, 22.27], [4.02, 14.28, 22.47], [1.69, 8.26, 23.45], [2.9, 11.86, 23.58], [4.62, 10.87, 24.17], [0.02, 7.28, 24.14], [2.23, 12.63, 24.36], [2.3, 9.08, 24.23], [0.94, 12.62, 24.36], [3.59, 9.11, 24.24], [2.85, 13.42, 25.15], [1.61, 9.83, 25.0], [2.8, 11.44, 48.81], [0.53, 12.25, 48.78], [2.74, 13.83, 48.13], [0.49, 9.85, 47.93], [4.15, 12.38, 46.62], [1.88, 11.38, 46.62], [4.23, 9.76, 45.73], [1.78, 13.63, 45.58], [2.84, 11.19, 44.42], [0.42, 12.17, 44.27], [2.73, 13.82, 43.42], [0.53, 9.95, 43.27], [4.1, 12.38, 42.1], [1.9, 11.39, 41.95], [4.23, 9.75, 41.09], [1.77, 13.63, 40.94], [2.86, 11.19, 39.77], [0.41, 12.19, 39.63], [2.73, 13.82, 38.77], [0.53, 9.95, 38.62], [4.1, 12.38, 37.45], [1.9, 11.39, 37.3], [4.23, 9.75, 36.44], [1.77, 13.63, 36.29], [2.86, 11.19, 35.12], [0.41, 12.19, 34.97], [2.73, 13.82, 34.11], [0.53, 9.95, 33.97], [4.1, 12.38, 32.8], [1.9, 11.39, 32.65], [4.21, 9.74, 31.79], [1.79, 13.61, 31.65], [2.83, 11.2, 30.49], [0.39, 12.22, 30.33], [2.74, 13.84, 29.41], [0.48, 9.97, 29.46], [4.12, 12.33, 28.15], [1.87, 11.45, 27.97], [4.06, 9.84, 27.34], [1.9, 13.96, 27.05], [2.8, 1.71, 48.81], [0.53, 2.52, 48.78], [2.74, 4.1, 48.13], [0.49, 0.13, 47.93], [4.15, 2.66, 46.62], [1.88, 1.65, 46.62], [4.23, 14.63, 45.73], [1.78, 3.91, 45.58], [2.84, 1.46, 44.42], [0.42, 2.44, 44.27], [2.73, 4.09, 43.42], [0.53, 0.22, 43.27], [4.1, 2.65, 42.1], [1.9, 1.66, 41.95], [4.23, 14.62, 41.09], [1.77, 3.9, 40.94], [2.86, 1.46, 39.77], [0.41, 2.46, 39.63], [2.73, 4.09, 38.77], [0.53, 0.22, 38.62], [4.1, 2.65, 37.45], [1.9, 1.66, 37.3], [4.23, 14.62, 36.44], [1.77, 3.9, 36.29], [2.86, 1.46, 35.12], [0.41, 2.46, 34.97], [2.73, 4.09, 34.11], [0.53, 0.22, 33.97], [4.1, 2.65, 32.8], [1.9, 1.66, 32.65], [4.23, 14.6, 31.78], [1.78, 3.9, 31.64], [2.86, 1.46, 30.5], [0.4, 2.46, 30.35], [2.72, 4.12, 29.4], [0.54, 0.23, 29.42], [4.13, 2.58, 28.2], [1.92, 1.64, 27.95], [4.21, 0.15, 27.28], [1.8, 4.03, 27.15], [2.8, 6.57, 48.81], [0.53, 7.38, 48.78], [2.74, 8.97, 48.13], [0.49, 4.99, 47.93], [4.15, 7.52, 46.62], [1.88, 6.52, 46.62], [4.23, 4.9, 45.73], [1.78, 8.77, 45.58], [2.84, 6.32, 44.42], [0.42, 7.31, 44.27], [2.73, 8.95, 43.42], [0.53, 5.09, 43.27], [4.1, 7.52, 42.1], [1.9, 6.53, 41.95], [4.23, 4.89, 41.09], [1.77, 8.76, 40.94], [2.86, 6.33, 39.77], [0.41, 7.32, 39.63], [2.73, 8.95, 38.77], [0.53, 5.09, 38.62], [4.1, 7.52, 37.45], [1.9, 6.53, 37.3], [4.23, 4.89, 36.44], [1.77, 8.76, 36.29], [2.86, 6.33, 35.12], [0.41, 7.32, 34.97], [2.73, 8.95, 34.11], [0.53, 5.09, 33.97], [4.1, 7.52, 32.8], [1.9, 6.53, 32.65], [4.22, 4.88, 31.77], [1.78, 8.75, 31.65], [2.85, 6.34, 30.48], [0.38, 7.36, 30.3], [2.71, 8.97, 29.42], [0.51, 5.12, 29.39], [4.09, 7.44, 28.12], [1.86, 6.54, 27.86], [4.1, 4.89, 27.25], [1.77, 9.12, 27.17]], "largest_force_eV_per_A": 0.177}, "notes_on_the_results": {"warnings": ["Alone, the slab of RuSi has states deep in its gap, as a face that isn't fully reconstructed does. Its bare levels, the dipole and the work may therefore be far from a real surface's, and so may the line-up where the crystals hardly bond.", "The joined cell has next to no gap in r²SCAN, so the offsets depend on how the states there are filled."]}, "run_times": ["structure search with the learned potential PET-MAD and D3 (260 atoms): 833 s on 16 vCPUs (Intel Xeon).", "r²SCAN+rVV10 potentials and edges of a bulk crystal in our DFT code, 2 runs (8 to 10 atoms): 5 to 6 s each on 16 vCPUs (AMD EPYC).", "HSE06 band edges of a bulk crystal in our DFT code, 2 runs (8 to 10 atoms): 6 to 9 s each on 16 vCPUs (AMD EPYC).", "r²SCAN+rVV10 relaxation of a slab in our DFT code, 4 runs (120 to 260 atoms): 203 to 3,869 s each on 16 vCPUs (AMD EPYC, Intel Xeon).", "r²SCAN+rVV10 single point of a slab in our DFT code (260 atoms): 326 s on 60 vCPUs (Intel Xeon).", "r²SCAN+rVV10 single point of a slab in our DFT code, 2 runs (120 to 140 atoms): 65 to 139 s each on 16 vCPUs (AMD EPYC, Intel Xeon)."]}